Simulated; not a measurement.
{"material": "Pnnm RuAs₂(101) on I4/mmm BaO₂(001)", "family": "junctions of semiconductors and insulators", "design": {"substrate": "BaO2", "film": "RuAs2", "fit": 1}, "method": "One abrupt interface between two stoichiometric slabs in vacuum, at 0 K, with the film strained to the substrate. Indices are on the axes of each space group's standard setting. Each crystal was relaxed beforehand in r²SCAN+rVV10 in VASP. The learned potential PET-MAD ranked its faces and endings, and with D3 chose the arrangement, and but for magnetic metals and some other magnets set the film's thinning and inner displacements and each slab's far face, which DFT holds as they are. r²SCAN+rVV10 in our DFT code (PAW, 480 eV, dipole correction) relaxed up to 6 Å on each side of the interface, and the same atoms of each slab alone, for up to three pairs of endings. The values are those of the pair with the highest work of separation less the cost of its two cuts, which is the potential's less what the bare slabs gain in DFT. Band edges are those of the unstrained bulk crystals in HSE06, plus any spin–orbit shift from r²SCAN in VASP, lined up by the atoms' potentials in each slab's middle, and followed to the interface along any field there.", "check_against_measurements": {"summary": "The valence offsets were compared with published measurements on 103 pairs, whatever face was measured, and the conduction offsets on 40, many of them derived from measured gaps. They were 0.91 and 0.93 eV off (root mean square). Half of the valence offsets were within 0.38 eV, but 19 missed by over 1 eV, and the worst by 3.9 eV. Sorted afterwards, those with a face that is said to be made neutral by a partly filled plane, or with a warning of a field, did no better than predicting no change, and those with a gap of over 6 eV were about 1.2 eV off. The work and the dipole are unchecked. About a fifth of the library was added after this comparison: most of its magnets, ordered alloys and semimetals, every crystal of over 24 atoms, and those with Pr, Nd or a noble gas.", "properties": {"valence offset": {"bar": "missed, with a mean error in a change of 0.92 eV, against a bar of 0.35 and 1.76 for predicting no change", "least_change_taken_as_resolved": "0.95 eV"}, "conduction offset": {"bar": "missed, with a mean error in a change of 0.70 eV, against a bar of 0.35 and 1.42 for predicting no change", "least_change_taken_as_resolved": "0.95 eV"}}}, "known_limit": "Our DFT code often warns that a k-mesh, which is shifted off Γ, lacks the crystal's symmetry. For 107 bulk crystals with that warning, the HSE06 gaps were within 0.1 eV of VASP's. Its effect on the slabs is untested.", "warnings": ["Nothing tests how far the two crystals would react in time, or whether this interface could be grown. Other faces, endings or oxygen contents can give very different values."], "caution": "Some of these results are doubtful; see the notes after them.", "substrate": {"formula": "BaO2", "space_group": "I4/mmm", "lattice_lengths_A": [3.79, 3.79, 6.813], "face": "(001)", "cells_in_the_ending": 1, "outer_planes_before_relaxing": "O, Ba at 0.7 Å, O at 1.5 Å", "on_the_relaxed_bare_face": "each element's outermost atom lies at a depth of 0.0 Å for O and 0.8 Å for Ba", "hse06_gap_eV": 3.86, "r2scan_rvv10_gap_without_spin_orbit_coupling_eV": 2.68, "spin_orbit_coupling_included": true, "bare_ionisation_energy_eV": 5.54, "bare_electron_affinity_eV": 1.68}, "film": {"formula": "RuAs2", "space_group": "Pnnm", "lattice_lengths_A": [5.427, 6.193, 2.992], "face": "(101)", "cells_in_the_ending": 1, "outer_planes_before_relaxing": "As₂, Ru₂ at 0.4 Å, As₂ at 0.9 Å, As₂ at 2.6 Å", "on_the_relaxed_bare_face": "each element's outermost atom lies at a depth of 0.0 Å for As and 0.6 Å for Ru", "note": "The lattice lengths are the unstrained crystal's, and the bare levels the strained film's.", "hse06_gap_eV": 1.0, "r2scan_rvv10_gap_without_spin_orbit_coupling_eV": 0.62, "spin_orbit_coupling_included": true, "bare_ionisation_energy_eV": 5.25, "bare_electron_affinity_eV": 4.25}, "fit": "2 cells of RuAs₂(101) on 5 of BaO₂(001), with [11-1] along [120], in 71.8 Å² and 198 atoms; the film is strained by −3.2% and −3.3% in the plane and +1.1% along its normal", "values": {"valence_offset_eV": 1.75, "conduction_offset_eV": -1.1, "work_of_separation_J_per_m2": 0.55, "shortest_distance_across_A": 2.07, "interface_dipole_eV": 1.47, "alignment": "straddling (type I), with the lower conduction edge in RuAs₂ and the higher valence edge in RuAs₂"}, "standard_errors": {}, "definitions": {"valence_offset_eV": "The film's valence edge less the substrate's.", "conduction_offset_eV": "The film's conduction edge less the substrate's.", "work_of_separation_J_per_m2": "The energy to part the interface into two relaxed slabs, with the film still strained.", "shortest_distance_across_A": "The shortest distance between an atom of the substrate and one of the film.", "interface_dipole_eV": "How far joining raises the film's levels against the substrate's, from where a common vacuum level puts them."}, "search": ["the learned potential PET-MAD, with D3's dispersion, relaxed 32 placings, and has a work of separation of 0.56 J/m² for this one", "BaO₂ ends, before relaxing and in one cell of its face, in O, Ba at 0.7 Å, O at 1.5 Å", "RuAs₂ ends, before relaxing and in one cell of its face, in As₂, Ru₂ at 0.4 Å, As₂ at 0.9 Å, As₂ at 2.6 Å"], "other_endings": [], "bonding": "shortest distance across 2.07 Å (Ru–O, the film's atom first); contacts within 1.17 times their covalent radii and 0.7 Å of both atoms' shortest: Ru–O 1.4 per nm² at 2.07 Å, As–Ba 2.8 per nm² at 3.45–3.46 Å, Ru–Ba 4.2 per nm² at 3.70–4.09 Å", "structure": {"cell_A": [[3.79, 7.581, 0.0], [-7.581, 3.79, 0.0], [0.0, 0.0, 56.0]], "symbols": "O Ba O O Ba O O Ba O O Ba O O Ba O O Ba O O Ba O O Ba O O Ba O O Ba O O Ba O O Ba O O Ba O O Ba O O Ba O O Ba O O Ba O O Ba O O Ba O O Ba O O Ba O O Ba O O Ba O O Ba O O Ba O O Ba O O Ba O O Ba O O Ba O O Ba O As As Ru Ru As As As As Ru Ru As As As As Ru Ru As As As As Ru Ru As As As As Ru Ru As As As As Ru Ru As As As As Ru Ru As As As As Ru Ru As As As As Ru Ru As As As As Ru Ru As As As As Ru Ru As As As As Ru Ru As As As As Ru Ru As As As As Ru Ru As As As As Ru Ru As As As As Ru Ru As As As As Ru Ru As As As As Ru Ru As As", "substrate_atoms": 90, "positions_from_the_learned_potential_A": [[-0.0, 7.57, 6.58], [-1.9, 5.67, 7.34], [-3.8, 3.78, 8.07], [-1.9, 5.69, 9.98], [-3.79, 3.78, 10.72], [-1.9, 5.69, 11.46], [-0.0, 7.58, 13.37], [-1.9, 5.69, 14.12], [-3.79, 3.79, 14.86], [-1.9, 5.69, 16.78], [-3.79, 3.79, 17.52], [-1.9, 5.69, 18.27], [-0.0, 7.58, 20.19], [-1.89, 5.67, 20.91], [-3.78, 3.79, 21.67], [-1.78, 5.63, 23.54], [-3.8, 3.82, 24.32], [-1.9, 5.68, 25.01], [-3.79, 3.78, 6.58], [-1.9, 9.46, 7.34], [-3.8, 7.57, 8.07], [-1.9, 9.48, 9.98], [-3.79, 7.57, 10.72], [-1.9, 9.48, 11.46], [-3.79, 3.79, 13.37], [-1.9, 9.48, 14.12], [-3.79, 7.58, 14.86], [-1.9, 9.48, 16.78], [-3.79, 7.58, 17.52], [-1.9, 9.48, 18.27], [-3.79, 3.79, 20.19], [-1.89, 9.48, 20.89], [-3.8, 7.62, 21.67], [-1.93, 9.52, 23.53], [-3.74, 7.55, 24.25], [-1.9, 9.53, 25.02], [-3.79, 7.57, 6.58], [-5.69, 5.67, 7.34], [3.78, 7.57, 8.07], [-5.69, 5.69, 9.98], [3.79, 7.57, 10.72], [-5.69, 5.69, 11.46], [-3.79, 7.58, 13.37], [-5.69, 5.69, 14.12], [-7.58, 3.79, 14.86], [-5.69, 5.69, 16.78], [0.0, 0.0, 17.52], [-5.69, 5.69, 18.27], [-3.79, 7.58, 20.19], [-5.69, 5.67, 20.91], [3.75, 7.55, 21.68], [-5.69, 5.72, 23.5], [-3.79, 11.36, 24.35], [-5.66, 5.68, 24.98], [-3.79, 11.36, 6.58], [1.89, 5.67, 7.34], [-0.01, 3.78, 8.07], [1.89, 5.69, 9.98], [-0.0, 3.78, 10.72], [1.9, 5.69, 11.46], [3.79, 7.58, 13.37], [1.9, 5.69, 14.12], [0.0, 3.79, 14.86], [1.9, 5.69, 16.78], [0.0, 3.79, 17.52], [1.9, 5.69, 18.27], [3.79, 7.58, 20.19], [1.89, 5.68, 20.86], [0.04, 3.82, 21.68], [1.77, 5.77, 24.3], [0.01, 3.72, 24.45], [2.4, 5.4, 25.62], [-0.0, 3.78, 6.58], [-1.9, 1.88, 7.34], [-0.01, 7.57, 8.07], [-1.9, 1.9, 9.98], [-0.0, 7.57, 10.72], [-1.9, 1.9, 11.46], [-0.0, 3.79, 13.37], [-1.9, 1.9, 14.12], [0.0, 7.58, 14.86], [-1.9, 1.9, 16.78], [0.0, 7.58, 17.52], [-1.9, 1.9, 18.27], [-0.0, 3.79, 20.19], [-1.89, 1.9, 20.92], [0.03, 7.56, 21.68], [-1.93, 1.84, 23.59], [-0.12, 7.68, 24.35], [-1.94, 1.94, 25.08], [-0.82, 9.03, 49.41], [-4.1, 9.39, 49.42], [-4.49, 3.74, 48.81], [-2.63, 7.63, 48.8], [1.24, 8.02, 48.68], [-1.16, 5.76, 48.68], [-2.14, 8.59, 46.74], [2.16, 5.17, 46.74], [-5.9, 3.34, 46.27], [-4.0, 7.11, 46.27], [-0.14, 7.56, 45.84], [-2.55, 5.3, 45.84], [-3.48, 8.14, 44.13], [-4.86, 2.84, 44.13], [-3.44, 10.47, 43.65], [0.35, 8.57, 43.65], [-1.51, 7.11, 43.17], [-3.9, 4.84, 43.17], [-4.8, 7.69, 41.48], [-2.4, 9.98, 41.48], [2.82, 6.23, 41.0], [-0.97, 8.13, 41.0], [-2.83, 6.67, 40.52], [0.46, 6.29, 40.52], [-0.44, 9.15, 38.83], [-3.72, 9.54, 38.83], [-4.19, 3.9, 38.35], [-2.3, 7.69, 38.35], [-4.16, 6.23, 37.87], [-0.87, 5.85, 37.87], [-1.76, 8.71, 36.18], [2.53, 5.31, 36.18], [-5.52, 3.46, 35.7], [-3.62, 7.25, 35.7], [0.2, 7.68, 35.22], [-2.19, 5.41, 35.22], [-3.09, 8.26, 33.53], [-4.48, 2.97, 33.53], [-3.05, 10.6, 33.05], [0.74, 8.7, 33.05], [-1.12, 7.24, 32.57], [-3.52, 4.97, 32.57], [-4.43, 7.83, 30.87], [-2.03, 10.08, 30.88], [-4.39, 10.15, 30.38], [-0.57, 8.26, 30.41], [-2.44, 6.79, 29.97], [0.85, 6.43, 29.84], [-0.14, 9.27, 28.08], [-3.37, 9.62, 28.1], [1.86, 5.95, 27.62], [-1.94, 7.75, 27.89], [-3.76, 6.32, 27.4], [-0.54, 5.97, 27.34], [1.08, 3.35, 49.41], [-2.2, 3.71, 49.42], [1.2, 5.63, 48.81], [-0.74, 1.95, 48.8], [-4.44, 6.12, 48.68], [-6.85, 3.86, 48.68], [-0.24, 2.91, 46.74], [-3.52, 3.27, 46.74], [-0.21, 5.23, 46.27], [-2.1, 1.43, 46.27], [-5.83, 5.66, 45.84], [3.14, 7.19, 45.84], [-1.58, 2.45, 44.13], [0.82, 4.74, 44.13], [-1.54, 4.78, 43.65], [-5.33, 6.68, 43.65], [0.39, 1.43, 43.17], [1.78, 6.73, 43.17], [-2.9, 2.01, 41.48], [-0.5, 4.29, 41.48], [-2.87, 4.34, 41.0], [0.92, 2.44, 41.0], [-0.94, 0.99, 40.52], [-5.23, 4.4, 40.52], [1.46, 3.46, 38.83], [-1.83, 3.85, 38.83], [1.49, 5.79, 38.35], [-0.4, 2.0, 38.35], [1.53, 8.12, 37.87], [-6.55, 3.96, 37.87], [0.13, 3.02, 36.18], [-3.15, 3.41, 36.18], [0.17, 5.35, 35.7], [-1.73, 1.56, 35.7], [-5.48, 5.79, 35.22], [3.49, 7.3, 35.22], [-1.19, 2.58, 33.53], [1.21, 4.86, 33.53], [-1.16, 4.91, 33.05], [-4.95, 6.81, 33.05], [0.77, 1.56, 32.57], [2.17, 6.86, 32.57], [-2.54, 2.14, 30.88], [-0.12, 4.43, 30.85], [-2.47, 4.46, 30.45], [-6.27, 6.39, 30.44], [-0.55, 1.12, 29.98], [-4.85, 4.53, 30.01], [1.78, 3.56, 28.11], [-1.51, 3.91, 28.11], [-3.86, 4.05, 27.95], [-0.04, 2.07, 27.91], [1.93, 8.3, 27.33], [-6.14, 4.1, 27.41]], "relaxed_positions_A": [[-0.0, 7.57, 6.58], [-1.9, 5.67, 7.34], [-3.8, 3.78, 8.07], [-1.9, 5.69, 9.98], [-3.79, 3.78, 10.72], [-1.9, 5.69, 11.46], [0.0, 7.58, 13.37], [-1.9, 5.69, 14.12], [-3.79, 3.79, 14.86], [-1.9, 5.69, 16.78], [-3.79, 3.79, 17.52], [-1.9, 5.69, 18.27], [0.0, 7.58, 20.19], [-1.88, 5.67, 20.92], [-3.79, 3.8, 21.66], [-1.75, 5.61, 23.52], [-3.8, 3.8, 24.35], [-1.93, 5.68, 24.99], [-3.79, 3.78, 6.58], [-1.9, 9.46, 7.34], [-3.8, 7.57, 8.07], [-1.9, 9.48, 9.98], [-3.79, 7.57, 10.72], [-1.9, 9.48, 11.46], [-3.79, 3.79, 13.37], [-1.9, 9.48, 14.12], [-3.79, 7.58, 14.86], [-1.9, 9.48, 16.78], [-3.79, 7.58, 17.52], [-1.9, 9.48, 18.27], [-3.79, 3.79, 20.19], [-1.88, 9.49, 20.92], [-3.8, 7.6, 21.66], [-1.92, 9.5, 23.55], [-3.69, 7.49, 24.21], [-1.9, 9.51, 25.04], [-3.79, 7.57, 6.58], [-5.69, 5.67, 7.34], [3.78, 7.57, 8.07], [-5.69, 5.69, 9.98], [3.79, 7.57, 10.72], [-5.69, 5.69, 11.46], [-3.79, 7.58, 13.37], [-5.69, 5.69, 14.12], [-7.58, 3.79, 14.86], [-5.69, 5.69, 16.78], [0.0, 0.0, 17.52], [-5.69, 5.69, 18.27], [-3.79, 7.58, 20.19], [-5.69, 5.68, 20.93], [3.76, 7.54, 21.67], [-5.72, 5.71, 23.52], [-3.77, 11.38, 24.37], [-5.65, 5.66, 25.0], [-3.79, 11.36, 6.58], [1.89, 5.67, 7.34], [-0.01, 3.78, 8.07], [1.89, 5.69, 9.98], [-0.0, 3.78, 10.72], [1.9, 5.69, 11.46], [3.79, 7.58, 13.37], [1.9, 5.69, 14.12], [0.0, 3.79, 14.86], [1.9, 5.69, 16.78], [0.0, 3.79, 17.52], [1.9, 5.69, 18.27], [3.79, 7.58, 20.19], [1.89, 5.68, 20.9], [0.04, 3.81, 21.67], [1.8, 5.79, 24.1], [0.04, 3.77, 24.46], [2.35, 5.32, 25.41], [-0.0, 3.78, 6.58], [-1.9, 1.88, 7.34], [-0.01, 7.57, 8.07], [-1.9, 1.9, 9.98], [-0.0, 7.57, 10.72], [-1.9, 1.9, 11.46], [0.0, 3.79, 13.37], [-1.9, 1.9, 14.12], [0.0, 7.58, 14.86], [-1.9, 1.9, 16.78], [0.0, 7.58, 17.52], [-1.9, 1.9, 18.27], [0.0, 3.79, 20.19], [-1.88, 1.91, 20.95], [0.02, 7.56, 21.67], [-1.91, 1.87, 23.58], [-0.08, 7.68, 24.35], [-1.89, 1.98, 25.06], [-0.81, 9.08, 49.55], [-4.08, 9.44, 49.56], [-4.48, 3.78, 48.95], [-2.62, 7.68, 48.95], [1.25, 8.06, 48.82], [-1.15, 5.8, 48.83], [-2.13, 8.64, 46.89], [2.18, 5.21, 46.89], [-5.88, 3.38, 46.41], [-3.98, 7.16, 46.41], [-0.13, 7.6, 45.98], [-2.54, 5.34, 45.98], [-3.46, 8.18, 44.27], [-4.85, 2.89, 44.27], [-3.42, 10.51, 43.79], [0.36, 8.62, 43.79], [-1.49, 7.16, 43.31], [-3.89, 4.88, 43.31], [-4.79, 7.74, 41.62], [-2.39, 10.02, 41.62], [2.83, 6.28, 41.14], [-0.96, 8.17, 41.14], [-2.82, 6.72, 40.66], [0.47, 6.34, 40.66], [-0.43, 9.19, 38.97], [-3.71, 9.58, 38.97], [-4.18, 3.94, 38.49], [-2.29, 7.73, 38.49], [-4.14, 6.27, 38.01], [-0.86, 5.89, 38.01], [-1.75, 8.75, 36.32], [2.54, 5.35, 36.32], [-5.5, 3.5, 35.84], [-3.61, 7.29, 35.84], [0.22, 7.73, 35.36], [-2.18, 5.45, 35.36], [-3.08, 8.31, 33.67], [-4.47, 3.01, 33.67], [-3.04, 10.64, 33.19], [0.75, 8.75, 33.19], [-1.11, 7.29, 32.71], [-3.5, 5.01, 32.71], [-4.41, 7.88, 31.02], [-1.99, 10.1, 31.03], [-4.3, 10.21, 30.65], [-0.54, 8.28, 30.49], [-2.45, 6.82, 30.08], [0.95, 6.44, 29.81], [-0.23, 9.24, 28.24], [-3.64, 9.59, 28.28], [1.62, 5.88, 27.26], [-2.1, 7.75, 27.97], [-3.9, 6.3, 27.45], [-0.67, 5.99, 27.39], [1.09, 3.39, 49.55], [-2.19, 3.75, 49.56], [1.21, 5.68, 48.95], [-0.73, 1.99, 48.95], [-4.43, 6.16, 48.82], [-6.83, 3.91, 48.83], [-0.23, 2.95, 46.89], [-3.51, 3.32, 46.89], [-0.2, 5.28, 46.41], [-2.09, 1.47, 46.41], [-5.82, 5.71, 45.98], [3.15, 7.24, 45.98], [-1.57, 2.49, 44.27], [0.83, 4.78, 44.27], [-1.53, 4.83, 43.79], [-5.32, 6.72, 43.79], [0.4, 1.47, 43.31], [1.79, 6.78, 43.31], [-2.89, 2.05, 41.62], [-0.49, 4.34, 41.62], [-2.85, 4.38, 41.14], [0.93, 2.49, 41.14], [-0.92, 1.03, 40.66], [-5.22, 4.44, 40.66], [1.47, 3.51, 38.97], [-1.82, 3.9, 38.97], [1.51, 5.84, 38.49], [-0.39, 2.05, 38.49], [1.54, 8.17, 38.01], [-6.54, 4.0, 38.01], [0.14, 3.06, 36.32], [-3.14, 3.46, 36.32], [0.18, 5.4, 35.84], [-1.72, 1.61, 35.84], [-5.47, 5.83, 35.36], [3.51, 7.35, 35.36], [-1.18, 2.62, 33.67], [1.22, 4.91, 33.67], [-1.14, 4.95, 33.19], [-4.94, 6.85, 33.19], [0.79, 1.6, 32.71], [2.18, 6.91, 32.71], [-2.54, 2.18, 31.03], [-0.11, 4.53, 30.94], [-2.48, 4.49, 30.56], [-6.27, 6.46, 30.51], [-0.58, 1.15, 30.11], [-4.87, 4.57, 30.14], [1.65, 3.56, 28.15], [-1.62, 3.91, 28.27], [-3.97, 4.04, 28.03], [-0.18, 2.03, 27.98], [1.8, 8.21, 27.35], [-6.29, 3.99, 27.59]], "largest_force_eV_per_A": 0.028}, "notes_on_the_results": {"warnings": ["Alone, the slab of RuAs₂ has states deep in its gap, as a face that isn't fully reconstructed does. Its bare levels, the dipole and the work may therefore be far from a real surface's, and so may the line-up where the crystals hardly bond.", "The joined cell has next to no gap in r²SCAN, so the offsets depend on how the states there are filled."]}, "run_times": ["structure search with the learned potential PET-MAD and D3 (198 atoms): 259 s on 16 vCPUs (Intel Xeon).", "r²SCAN+rVV10 potentials and edges of a bulk crystal in our DFT code, 2 runs (3 to 6 atoms): 4 to 9 s each on 16 vCPUs (AMD EPYC, Intel Xeon).", "HSE06 band edges of a bulk crystal in our DFT code, 2 runs (3 to 6 atoms): 8 s each on 16 vCPUs (AMD EPYC).", "r²SCAN+rVV10 relaxation of a slab in our DFT code, 4 runs (90 to 198 atoms): 35 to 4,026 s each on 16 vCPUs (AMD EPYC, Intel Xeon).", "r²SCAN+rVV10 single point of a slab in our DFT code (198 atoms): 423 s on 60 vCPUs (AMD EPYC).", "r²SCAN+rVV10 single point of a slab in our DFT code, 2 runs (90 to 108 atoms): 35 to 212 s each on 16 vCPUs (AMD EPYC)."]}